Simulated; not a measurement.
{"property": "nucleation of a metal on a surface: a small cluster, flat against heaped", "metal": "Co", "atoms": 3, "substrate": "Si(111), with one CH₃ on each top Si atom", "series": ["Co clusters on Si(111), with one CH₃ on each top Si atom, by the number of atoms", "Clusters of 3 atoms on Si(111), with one CH₃ on each top Si atom, by the metal", "Clusters of 3 Co atoms, by the substrate"], "slab": "The slab was cut from the bulk crystal, with 3 bilayers and an H-capped back. The lowest bilayer and its H are held. Its cell has 99 atoms. A cluster on top may be only metastable, and bindings can't be compared between metals here.", "method": "Plane-wave PAW DFT, with a dipole correction, a 2×2 k-mesh and 0.03 eV of Gaussian smearing, from which the energies are extrapolated to none. r²SCAN+rVV10 (cutoff 510 eV) chose the structures. PBEsol (510 eV) and rev-vdW-DF2 (510 eV) relaxed those again wherever they give a value, with no wider search. All are on r²SCAN+rVV10's lattice. In the DFT code each final energy had a search for lower electronic states with collinear spins, which doesn't try every magnetic order. There is no spin–orbit, zero-point or thermal term, and no vibrations were calculated. The free atom is in each method's lowest state, which needn't be the real atom's.", "search": "The learned potentials PET-MAD-S v1.6.0 and PET-OMat-S v1.0.0 (with D3) and a third one relaxed 474 random, grown and altered starts, some of them as deep as the lone adatom, and any that split or came within 4.3 Å of its periodic image was dropped. r²SCAN+rVV10 at 450 eV on a 1×1 k-mesh shifted off Γ began to relax 34 of their low structures, and went on with 12, of which 6 had the full settings. A potential also chose some of the relaxations' steps, but every structure here ends on DFT's own forces (at most 0.06 eV/Å, or 0.08 in the other relaxed methods). PBEsol's values for the flat cluster of 2 are from another structure, which another search had chosen, and which is 0.07 eV lower in that method. The lone adatom was relaxed from a structure that another search had found.", "definitions": "A cluster is heaped if an atom sits on top of others, or stands over 1.2 Å above one and clearly further from the slab, so an upright one counts. Any other is called flat, and can be tilted, puckered or even three-dimensional. Either may be a saddle. One under which a bond of the slab has parted counts apart, as reacted. Reactions, alloying and defects weren't searched for. But for their difference, the energies are of the lower of flat and heaped, and a positive binding is a gain.", "known_errors": "This method missed our own marks against measurements. In r²SCAN+rVV10, dimers' binding on metals had a median error of 47% (0.09 eV; always guessing the measured median gives 34%), too strong in 6 of 14, with the right sign in 10 of 11 changes over 0.1 eV. Lone atoms' binding, nearly all on metals, had a median error of 26% (0.53 eV; always guessing the measured median gives 15%), too strong in 21 of 26, with the right sign in 48 of 62 changes over 0.1 eV. Whether the flat cluster of six is the lower gave the observed wetting in 50 of 59 pairs, and wrongly said 'wets' in 9 and 'does not wet' in 0, while guessing that metals alone are wetted gets 50. No nitride, silica or passivated face was among these. A search of twice the effort from another seed, on 25 random pairs of this sort, ended over 0.1 eV lower for 8 of 129 structures and as much higher for 1 (by at most 1.2 eV, or 11% of that one's binding against free atoms). It found 6 forms that the first hadn't, and missed 3. With a denser mesh (and a metal one layer thicker) or a wider sheet, the binding per atom of 12 clusters of four against free atoms moved by at most 0.09 eV (2%). Heaped less flat moved by at most 0.11 eV (10% of its mean size), but for one case whose new search missed the lowest heap, by 2.0 eV.", "doubts": ["Some of these results are doubtful; see the notes after them."], "note": "Its flat form's atoms differ in height by 1.3 Å, so that form isn't a level layer.", "energies_eV": {"heaped less flat, for the whole cluster (positive if flat is lower)": {"r²SCAN+rVV10": 3.22, "PBEsol": 3.54, "rev-vdW-DF2": 3.62}, "binding per atom, against lone adatoms": {"r²SCAN+rVV10": 0.37, "PBEsol": 0.48, "rev-vdW-DF2": 0.55}, "binding of the last atom, against a lone adatom": {"r²SCAN+rVV10": 0.75, "PBEsol": 0.97, "rev-vdW-DF2": 1.16}, "energy per atom over the bulk metal": {"r²SCAN+rVV10": 1.25, "PBEsol": 0.7, "rev-vdW-DF2": 1.01}, "binding per atom, against free atoms": {"r²SCAN+rVV10": 3.64, "PBEsol": 5.12, "rev-vdW-DF2": 4.16}}, "agreement_on_the_sign": {"heaped less flat, for the whole cluster (positive if flat is lower)": "all 3 methods agree", "binding per atom, against lone adatoms": "all 3 methods agree"}, "structures_in_r²SCAN+rVV10": {"surface_cell_ang": [[11.53, 0.0], [-5.77, 9.99]], "flat": {"shape": "planar", "raised_atoms": 0, "distances_between_neighbours_ang": [2.69, 2.76], "each_atom's_nearest_in_the_slab_ang": ["Si 2.23, Si 2.36, Si 2.40, Si 2.42, Si 2.43", "Si 2.33, Si 2.37, Si 2.41, Si 2.44, Si 2.58, Si 2.58", "Si 2.24, Si 2.33, Si 2.43, Si 2.43, Si 2.51, Si 2.55"], "heights_over_the_clean_slab's_highest_atom_but_H_ang": [-3.11, -4.45, -3.19], "largest_move_of_a_slab_atom_but_H_ang": 0.48, "atoms'_Hirshfeld_moments_muB": [0.8, 1.0, 1.0], "moment_of_the_cell_muB": 3.0, "highest_filled_and_lowest_empty_level_on_the_mesh_from_the_vacuum_eV": [-3.31, -3.05], "binding_within_the_cluster_lifted_off_and_frozen_eV": 2.9, "binding_of_that_frozen_cluster_to_the_slab_eV": 8.03, "distance_to_its_periodic_image_ang": 7.9, "atoms_from_its_middle_ang": ["Co 1.34 -1.33 0.47", "Co -0.92 -0.50 -0.87", "Co -0.41 1.82 0.39"], "nearest_slab_atoms_ang": ["Si 1.50 0.83 1.02", "Si 1.07 0.63 -1.30", "Si -0.77 4.08 0.89", "Si 3.18 -2.74 0.89", "Si -2.88 0.64 -1.56", "Si -0.55 -0.31 1.54", "Si -0.87 -2.81 -1.55", "Si -0.70 -2.61 0.75", "Si 1.21 3.01 1.76", "Si 3.24 -0.53 1.76", "Si -2.62 0.67 0.75", "Si -2.78 -1.60 -2.27", "Si -0.89 1.70 -2.23", "Si 1.03 -1.61 -2.22", "Si 1.20 -3.75 1.64", "Si -2.65 2.90 1.61", "Si -0.84 3.94 -1.45", "Si 3.00 -2.69 -1.45"]}, "heaped": {"shape": "planar", "raised_atoms": 1, "distances_between_neighbours_ang": [2.33, 2.34, 2.47], "each_atom's_nearest_in_the_slab_ang": ["Si 2.25, Si 2.29, Si 2.29, Si 2.30, Si 2.31, Si 2.31", "H 1.71, Si 2.08, C 2.15, Si 2.27, Si 2.34, Si 2.34", "H 1.87, C 2.39, Si 2.49"], "heights_over_the_clean_slab's_highest_atom_but_H_ang": [-1.92, -1.0, 0.36], "largest_move_of_a_slab_atom_but_H_ang": 0.97, "bader_charge_e": -0.81, "atoms'_Hirshfeld_moments_muB": [0.6, 0.6, 2.1], "moment_of_the_cell_muB": 3.5, "work_function_eV": 3.2, "binding_within_the_cluster_lifted_off_and_frozen_eV": 4.32, "binding_of_that_frozen_cluster_to_the_slab_eV": 3.4, "distance_to_its_periodic_image_ang": 9.7, "atoms_from_its_middle_ang": ["Co -0.84 0.36 -1.07", "Co 1.15 -0.78 -0.14", "Co -0.32 0.42 1.21"], "nearest_slab_atoms_ang": ["H 1.90 -1.22 1.33", "H 0.24 2.07 1.89", "Si 0.84 -0.63 -2.19", "C 2.81 -1.75 0.82", "Si 2.93 -1.81 -1.11", "Si -0.90 -1.85 -0.49", "Si 1.07 1.52 -0.54", "Si -2.74 -0.71 -1.78", "Si -2.82 1.52 -0.83", "Si -0.85 2.56 -1.78", "C 1.10 2.34 1.22", "H -1.96 -1.35 1.69", "H -2.33 2.21 1.53", "H 2.75 -2.75 1.25", "H 2.01 2.05 1.76", "H 3.65 -1.21 1.26", "H -3.29 0.73 1.50", "C -1.66 -2.29 1.21", "C -3.18 1.72 1.04", "H -0.90 -2.75 1.85", "H 1.04 3.43 1.19"]}}, "lone_adatom": {"binding_against_the_free_atom_eV": {"r²SCAN+rVV10": 3.27, "PBEsol": 4.64, "rev-vdW-DF2": 3.62}, "in_r²SCAN+rVV10": {"each_atom's_nearest_in_the_slab_ang": ["Si 2.32, Si 2.35, Si 2.40, Si 2.50, Si 2.56, Si 2.64"], "heights_over_the_clean_slab's_highest_atom_but_H_ang": [-4.41], "largest_move_of_a_slab_atom_but_H_ang": 0.08, "bader_charge_e": 0.06, "atoms'_Hirshfeld_moments_muB": [1.0], "moment_of_the_cell_muB": 1.0, "highest_filled_and_lowest_empty_level_on_the_mesh_from_the_vacuum_eV": [-3.24, -2.94]}}, "free_atom's_unpaired_electrons": {"r²SCAN+rVV10": 3.0, "PBEsol": 3.0, "rev-vdW-DF2": 3.0, "HSE06+D3(BJ)": 3.0}, "bulk_metal_cohesive_energy_eV": {"r²SCAN+rVV10": 4.89, "PBEsol": 5.82, "rev-vdW-DF2": 5.17}, "fcc_Co_over_the_hcp_that_is_the_reference_eV": {"r²SCAN+rVV10": -0.04, "PBEsol": 0.02, "rev-vdW-DF2": 0.02}, "clean_slab_in_r²SCAN+rVV10": {"band_edges_from_the_vacuum_on_a_3x3_mesh_through_Gamma_eV": [-3.96, -2.72]}, "other_runs": "Those of the lone adatom, the clean slab and the other references are in this pair's record of two atoms, and each smaller cluster's in its own.", "notes_on_the_results": {"doubts": ["The lone adatom lies 4.4 Å below the slab's highest atom but H, and so in the surface or a hollow of it.", "An atom of the flat cluster of 2 lies 4.9 Å below the slab's highest atom but H, and so in the surface or a hollow of it.", "An atom of the flat cluster lies 4.5 Å below the slab's highest atom but H, and so in the surface or a hollow of it.", "An atom of the heaped cluster lies 1.9 Å below the slab's highest atom but H, and so in the surface or a hollow of it.", "The cluster that the energies use lies wholly beneath the slab's top layer, so they say nothing of how the metal binds to this surface or wets it.", "The flat cluster lies down in the surface or beneath it, and the heaped one higher, so heaped less flat compares two places, and isn't a preference of shape."]}, "run_times": ["relaxations with a learned potential, and not DFT, 4 runs (102 atoms): 1 to 13 s each on one shared H100.", "search for a cluster's structures on the learned potential PET-MAD-S v1.6.0 (102 atoms): 1,266 s on 8 vCPUs (AMD EPYC).", "search for a cluster's structures on the learned potential PET-OMat-S v1.0.0 (102 atoms): 1,103 s on 8 vCPUs (AMD EPYC).", "r²SCAN+rVV10 points of a first look at a cluster, in the DFT code, 10 runs (102 atoms): 146 to 389 s each on 8 vCPUs (AMD EPYC).", "r²SCAN+rVV10 points of a first look at a cluster (first steps chosen on PET-MAD-S v1.6.0, corrected to them), in the DFT code, 6 runs (102 atoms): 79 to 152 s each on 8 vCPUs (AMD EPYC, Intel Xeon).", "r²SCAN+rVV10 points of a first look at a cluster (first steps chosen on PET-OMat-S v1.0.0, corrected to them), in the DFT code, 8 runs (102 atoms): 66 to 252 s each on 8 vCPUs (AMD EPYC, Intel Xeon).", "r²SCAN+rVV10 points that relax a cluster (first steps chosen on PET-OMat-S v1.0.0, corrected to them), in the DFT code, 7 runs (102 atoms): 48 to 339 s each on 8 vCPUs (AMD EPYC).", "r²SCAN+rVV10 points that relax a cluster (first steps chosen on PET-MAD-S v1.6.0, corrected to them), in the DFT code, 4 runs (102 atoms): 162 to 204 s each on 8 vCPUs (AMD EPYC).", "r²SCAN+rVV10 points that relax a cluster, with the search for lower states (first steps chosen on PET-OMat-S v1.0.0, corrected to them), in the DFT code, 4 runs (102 atoms): 301 to 866 s each on 16 vCPUs (AMD EPYC).", "r²SCAN+rVV10 points that relax a cluster, with the search for lower states (first steps chosen on PET-MAD-S v1.6.0, corrected to them), in the DFT code, 2 runs (102 atoms): 671 to 1,011 s each on 16 vCPUs (AMD EPYC, Intel Xeon).", "search for a cluster's structures at the lone adatom's depth, on the learned potential PET-MAD-S v1.6.0, 3 runs (102 atoms): 130 to 202 s each on 16 vCPUs (AMD EPYC).", "search for a cluster's structures at the lone adatom's depth, on the learned potential PET-OMat-S v1.0.0, 3 runs (102 atoms): 119 to 172 s each on 16 vCPUs (AMD EPYC, Intel Xeon).", "r²SCAN+rVV10 points of a first look at a cluster (first steps chosen on PET-MAD-S v1.6.0, corrected to them), in the DFT code, 4 runs (102 atoms): 18 to 42 s each on one H100.", "r²SCAN+rVV10 points of a first look at a cluster (first steps chosen on PET-OMat-S v1.0.0, corrected to them), in the DFT code, 4 runs (102 atoms): 18 to 25 s each on one H100.", "r²SCAN+rVV10 points that relax a cluster (first steps chosen on PET-OMat-S v1.0.0, corrected to them), in the DFT code (102 atoms): 22 s on one H100.", "PBEsol points that relax a cluster, with the search for lower states (first steps chosen on PET-OMat-S v1.0.0, corrected to them), in the DFT code, 2 runs (102 atoms): 205 to 451 s each on 16 vCPUs (AMD EPYC, Intel Xeon).", "rev-vdW-DF2 points that relax a cluster, with the search for lower states (first steps chosen on PET-OMat-S v1.0.0, corrected to them), in the DFT code, 2 runs (102 atoms): 289 to 735 s each on 16 vCPUs (AMD EPYC, Intel Xeon).", "r²SCAN+rVV10 single points of a cluster lifted off its slab, with the search for lower states, in the DFT code, 2 runs (3 atoms): 339 to 451 s each on 8 vCPUs (AMD EPYC).", "r²SCAN+rVV10 points that relax a cluster, with the search for lower states, in the DFT code (102 atoms): 31 s on one H100."]}